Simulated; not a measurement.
{"formula": "Na3CmV2O8", "space_group": "P2_1/c", "property": "orbital make-up of the electronic states", "method": {"name": "r²SCAN, with Löwdin's projections of the states", "program": "our DFT code", "known_error": "In our tests on 61 crystals, our DFT code and VASP agreed within 0.05 eV on a centre and 1 point on a share nine times in ten, but another choice of orbitals often changes a share by 10 to 60% of itself, and typically moves a centre by 0.1 eV, or by 0.3 for an early metal's d and 0.7 for a metal's p."}, "notes": ["Our DFT code projects the states on free atoms' orbitals, made orthogonal by Löwdin's method, and our own script averages over energy, so counts and shares are approximate.", "A shell's centre is the mean energy of the middle 80% of its filled states, over all its element's atoms, and its marks are the means around their 10% and 90% points. Its count includes its share of the bonds, so a formally empty shell has one too.", "What a shell has below the lowest energy that is counted, as in the 2s bands of N, O and F, is left out, so its count can be short.", "Energies are from the valence-band top, and states are counted down to −12 eV. A shell may have gaps between its marks, so its centre is a mean and needn't be a level. Weight in a distant band can pull a mark far out, and the centre too.", "In reality the 5f states of Cm are much changed by spin–orbit coupling and by correlation, which are left out, so their figures are only a rough guide.", "The shares of the highest filled and the lowest empty state are means over any states that are degenerate with them. Those within 0.3 eV can differ, since a flatter band nearby can outweigh that state.", "The rest of the states lies in shells that aren't named, such as most elements' outer s, or in no orbital, as between the atoms. Most metals' empty p shells aren't projected on, so their neighbours' counts and shares take in part of that weight.", "The d shell of Cm is wide enough to take in part of the neighbours' states, so its weight in the filled states can be too high.", "The remaining notes are on the crystal's structure and ground state.", "Nearly all the compounds of Cm from which the hull is built are copies of like elements' compounds, so a missing competing phase is likelier than usual.", "In a wide-gap oxide of Ti, V, Nb, Ta, Mo or W, the gap in r²SCAN is typically 0 to 15% below the measured edge of absorption, by our tests.", "With spin–orbit coupling a gap in r²SCAN is usually too narrow, so it needn't be nearer the real one than the gap without.", "r²SCAN can choose the wrong magnetic order, or give one to a crystal that really has none."], "caution": "The crystal's structure or ground state is in some doubt; see the notes after the results.", "structure": {"cell": {"a": 5.486, "b": 9.955, "c": 8.893, "beta": 125.97}, "sites": [["Na", "2a", 0, 0, 0], ["Na", "4e", 0.3059, 0.1399, 0.8015], ["Cm", "2d", 0.5, 0, 0.5], ["V", "4e", 0.2071, 0.6821, 0.2186], ["O", "4e", 0.1265, 0.1307, 0.4809], ["O", "4e", 0.1851, 0.6468, 0.7492], ["O", "4e", 0.255, 0.5971, 0.3961], ["O", "4e", 0.5043, 0.6442, 0.2075]], "relaxed_in": "r²SCAN", "starting_structure": "a guess, made by putting other elements into another crystal's structure, with its cell estimated from like compounds, by learned potentials and a fit to DFT's volumes"}, "values": {"filled_shells": {"Cm 6d": {"electrons_per_atom": 1.1, "centre_eV": -3.39, "lower_mark_eV": -4.2, "upper_mark_eV": -1.7}, "Cm 5f": {"electrons_per_atom": 7.1, "centre_eV": -0.7, "lower_mark_eV": -2.3, "upper_mark_eV": -0.1}, "V 3d": {"electrons_per_atom": 3.0, "centre_eV": -3.69, "lower_mark_eV": -4.2, "upper_mark_eV": -2.7}, "O 2p": {"electrons_per_atom": 4.9, "centre_eV": -2.63, "lower_mark_eV": -4.0, "upper_mark_eV": -1.2}}, "shares_within_0.3_eV_of_the_valence_band_top_percent": {"Cm 5f": 67, "O 2p": 28, "V 3d": 3, "the rest": 2}, "shares_within_0.3_eV_of_the_conduction_band_bottom_percent": {"V 3d": 67, "O 2p": 21, "Cm 6d": 4, "Cm 5f": 3, "the rest": 4}, "shares_of_the_highest_filled_state_percent": {"Cm 5f": 63, "O 2p": 32, "V 3d": 2, "the rest": 2}, "shares_of_the_lowest_empty_state_percent": {"V 3d": 69, "O 2p": 16, "Cm 6d": 11, "the rest": 3}}, "ground_state": {"method": "r²SCAN", "program": "our DFT code", "energy_above_hull_meV_per_atom": 13, "magnetic_order": "antiferromagnetic"}, "notes_on_the_results": {"notes": ["The remaining notes are on the crystal's structure and ground state.", "The crystal lies 13 meV per atom above another structure of this formula, one built by analogy with a form of Na₃NdV₂O₈, in space group C2/c.", "The ground state's band edges weren't searched for again with spin–orbit coupling, so its gap with that may be too wide."]}, "run_times": {"this_property": ["Our DFT code, r²SCAN single point with density of states (56 atoms, 3×3×3 k-mesh, 294-point k-mesh for the density of states, spin-polarised): 2.4 min on 16 vCPUs (AMD EPYC)."]}}